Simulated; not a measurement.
{"formula": "AgAu2F12", "space_group": "P-1", "property": "effective masses", "method": {"name": "r²SCAN+rVV10 without spin–orbit coupling or phonons, as the bare bands' conductivity masses, averaged over each edge's carriers at 300 K", "program": "The DFT code and BoltzTraP2 26.3.1", "known_error": "We have no test on magnets or on bands as narrow as its electrons' and holes', whose masses depend strongly on the functional, and whose real carriers often hop as small polarons."}, "notes": ["A carrier's mass is the harmonic mean over directions.", "The distance to the next band is the least at one k-point, among the states within 0.1 eV of the edge.", "The moments are held in their order, which a real crystal may have lost at 300 K. Another order, even of nearly the same energy, can halve or double a heavy mass.", "Values are capped at 50 mₑ. A heavier mass is only rough, and the interpolation's noise can make it far too light.", "The remaining notes are on the crystal's structure and ground state.", "Without a U, the gap in r²SCAN+rVV10 of a compound with moments on an open d shell can be several times too narrow.", "r²SCAN+rVV10 can choose the wrong magnetic order, or give one to a crystal that really has none."], "caution": "Some of these results are doubtful; see the notes after them.", "values": {"electron_mass_mₑ": "over 50", "electron_masses_by_direction_mₑ": {"along b": 25, "at 7° from the normal to the ab plane": "over 50", "normal to the bc plane": "over 50"}, "electron_mass_within_layers_mₑ": 48, "electron_density_of_states_mass_mₑ": 19, "effective_density_of_conduction_states_at_300_K_per_cm3": 2.1e+21, "distance_to_the_next_conduction_band_of_its_spin_eV": 1.39, "hole_mass_mₑ": 15, "hole_masses_by_direction_mₑ": {"at 12° from the normal to the bc plane": 8.3, "at 15° from the normal to the ab plane": 15, "at 18° from b": "over 50"}, "hole_mass_within_layers_mₑ": 15, "hole_density_of_states_mass_mₑ": 14, "effective_density_of_valence_states_at_300_K_per_cm3": 1.3e+21, "distance_to_the_next_valence_band_of_its_spin_eV": 0.13}, "structure": {"cell": {"a": 5.028, "b": 5.385, "c": 8.363, "alpha": 75.94, "beta": 90.12, "gamma": 68.28}, "sites": [["Ag", "1a", 0, 0, 0], ["Au", "2i", 0.2489, 0.5201, 0.742], ["F", "2i", 0.1484, 0.2532, 0.2817], ["F", "2i", 0.1872, 0.2826, 0.6279], ["F", "2i", 0.2078, 0.2806, 0.9515], ["F", "2i", 0.2981, 0.7523, 0.5477], ["F", "2i", 0.317, 0.755, 0.8698], ["F", "2i", 0.3465, 0.7084, 0.2247]], "relaxed_in": "r²SCAN+rVV10", "starting_structure": "a guess, made by putting other elements into another crystal's structure, and relaxing or resizing it with learned potentials"}, "ground_state": {"method": "r²SCAN+rVV10", "program": "dft", "energy_above_hull_meV_per_atom": 0, "magnetic_order": "antiferromagnetic", "kind_of_order_is_decided_in_this_method": false}, "notes_on_the_results": {"notes": ["Electrons: 25.2 mₑ along b, 110 at 7° from the normal to the ab plane and 570 normal to the bc plane, with a harmonic mean of 60. Within the layers the mass runs from 25.2 mₑ along b to 540 at 6° from the normal to the bc plane, with a harmonic mean of 48.2, or 33.5 with the heavier counted as 50. Their density-of-states mass, with all bands and valleys, is 18.8 mₑ. At the edge's own wavevector, the next band of its spin lies 1.59 eV higher. Among the states within 0.1 eV of the edge, that vertical distance falls to about 1.39 eV.", "Holes: 8.32 mₑ at 12° from the normal to the bc plane, 14.9 at 15° from the normal to the ab plane and 120 at 18° from b, with a harmonic mean of 15.3. Within the layers the mass runs from 8.32 mₑ at 11° from the normal to the bc plane to 82 at 10° from b, with a harmonic mean of 15.1, or 14.3 with the heavier counted as 50. Their density-of-states mass, with all bands and valleys, is 13.6 mₑ. At the edge's own wavevector, the next band of its spin lies 0.20 eV lower. Among the states within 0.1 eV of the edge, that vertical distance falls to about 0.13 eV.", "The gap of these bands, 0.71 eV, is well under HSE06's, 2.44, so their edges may be other states than the real ones, or have other shapes.", "The magnetic cell is twice as large as the crystal's primitive cell. That folds the bands, so the next band can be the same one, brought from another wavevector.", "The remaining notes are on the crystal's structure and ground state.", "The magnetic order is undecided, since the lowest states are too close to rank with confidence.", "The gap depends on the order: in r²SCAN+rVV10 and on the same k-points, another state, with a net moment of 1.0 μB per formula unit, has a gap that is 0.06 eV narrower."]}, "run_times": {"this_property": ["r²SCAN+rVV10 single point with band energies, 7 runs (30 atoms, 112 k-points, spin-polarised): from 41 s (bands at 1 k-point) to 1.9 min (bands at 218 k-points) on 16 vCPUs (AMD EPYC), summing to 8.7 min.", "BoltzTraP2, band interpolation and Boltzmann transport (30 atoms, 18 bands, 256 irreducible k-points): 6 s on 4 vCPUs (AMD EPYC).", "Together these used 2.3 vCPU-hours."]}}